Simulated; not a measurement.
{"material": "Bi3Te2S", "space_group": "P-3m1 (164)", "method": "Plane-wave PAW DFT, on a perfect, fully ordered crystal, which may really be disordered, or stable only at another pressure or temperature. The main method, r²SCAN, relaxed it at 0 K within its space group, and searched its primitive cell for a lower electronic or magnetic state.", "no_result": "In r²SCAN it has a gap, of 0.07 eV on its k-mesh, and no Fermi surface was found, so no Hall coefficient was calculated.", "structure_in_r²SCAN": {"conventional_cell": {"lengths_A": [4.3307, 4.3307, 24.8728], "angles_deg": [90.0, 90.0, 120.0]}, "primitive_vectors_A": [[4.3307, 0.0, 0.0], [-2.1654, 3.7505, 0.0], [0.0, 0.0, 24.8728]], "fractional_sites": [["Bi", 0.0, 0.0, 0.1064], ["Bi", 0.0, 0.0, 0.8936], ["Bi", 0.3333, 0.6667, 0.2746], ["Bi", 0.6667, 0.3333, 0.7254], ["Bi", 0.3333, 0.6667, 0.5342], ["Bi", 0.6667, 0.3333, 0.4658], ["Te", 0.0, 0.0, 0.3457], ["Te", 0.0, 0.0, 0.6543], ["Te", 0.3333, 0.6667, 0.8089], ["Te", 0.6667, 0.3333, 0.1911], ["S", 0.3333, 0.6667, 0.0572], ["S", 0.6667, 0.3333, 0.9428]]}, "run_times": ["r²SCAN relaxation of the crystal, with a search for lower electronic states, in the DFT code (12 atoms): 176 s on 32 vCPUs (AMD EPYC 9755).", "r²SCAN Fermi sheets at 0 K, with their orbits in a magnetic field, in the DFT code (12 atoms): 54 s on 16 vCPUs (Intel Xeon)."]}